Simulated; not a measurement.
{"formula": "Mg3Ir4Si", "space_group": "I4/mmm", "property": "Bader charges", "method": {"name": "r²SCAN, with Bader's analysis of the density", "program": "our DFT code", "known_error": "In our tests on over 100 crystals, our DFT code's and VASP's mean charges of an element differed by 0.01 e in the median, and by about 0.3 e at most, in perchlorates, where our DFT code's match a calculation with all the electrons."}, "notes": ["A Bader charge is not an oxidation state: in a salt it's usually smaller, and in an alloy it also counts how the atoms share the space.", "Our own script averages the atoms' charges, and gives any maximum of the density on a bond between two like atoms of a non-metal or metalloid to those atoms.", "Electrons between the atoms, as in an electride, count as an atom's unless the density has a maximum there.", "The values leave out spin–orbit coupling."], "structure": {"cell": {"a": 4.268, "c": 12.292}, "sites": [["Mg", "2a", 0, 0, 0], ["Mg", "4e", 0, 0, 0.2479], ["Ir", "8g", 0, 0.5, 0.1177], ["Si", "2b", 0, 0, 0.5]], "relaxed_in": "r²SCAN", "starting_structure": "a guess, made by putting other elements into another crystal's structure, and relaxing or resizing it with learned potentials"}, "values": {"mean_charges_e": {"Mg": 1.62, "Ir": -1.48, "Si": 1.04}, "mean_basin_volumes_Å3": {"Mg": 4.6, "Ir": 22.1, "Si": 9.7}}, "ground_state": {"method": "r²SCAN", "program": "our DFT code", "energy_above_hull_meV_per_atom": 23, "magnetic_order": "none"}, "run_times": {"this_property": ["Our DFT code, r²SCAN single point with Bader charges (8 atoms, 800 k-points): 28 s on 4 vCPUs (AMD EPYC)."]}}